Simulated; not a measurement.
{"material": "P6/mmm NbAu₂(10-10) on Pm-3m SrMnO₃(111)", "family": "metals on semiconductors and insulators", "design": {"substrate": "SrMnO3", "film": "NbAu2", "fit": 1}, "method": "One abrupt interface between two stoichiometric slabs in vacuum, at 0 K, with the film strained to the substrate. Indices are on the axes of each space group's standard setting. Each crystal was relaxed beforehand in r²SCAN+rVV10 in VASP. The learned potential PET-MAD ranked its faces and endings, and with D3 chose the arrangement, and but for magnetic metals and some other magnets set the film's thinning and inner displacements and each slab's far face, which DFT holds as they are. r²SCAN+rVV10 in our DFT code (PAW, 480 eV, dipole correction) relaxed up to 6 Å on each side of the interface, and the same atoms of each slab alone, for up to three pairs of endings. The values are those of the pair with the highest work of separation less the cost of its two cuts, which is the potential's less what the bare slabs gain in DFT. Band edges are those of the unstrained bulk crystals in HSE06, plus any spin–orbit shift from r²SCAN in VASP, lined up by the atoms' potentials in each slab's middle, and followed to the interface along any field there.", "check_against_measurements": {"summary": "The barriers were compared with published measurements on 249 pairs, whatever face was measured and with a pair's two barriers related by its measured gap, and were 0.45 eV off for electrons and 0.53 for holes (root mean square), with the largest misses on wide gaps. Their differences between two substrates under one metal beat predicting none, though for electrons only narrowly without the gaps of over 5 eV, but those between two metals on one substrate didn't: they were 0.44 eV off against 0.38, though 70% of those measured at 0.2 eV or more had the right sign. The works were compared with those of 62 pairs, mostly from liquid drops on ceramics or glass and then raised by 28% (the median by which the solid metals' calculated surface energies exceed their liquids' measured surface tensions), and were 0.76 J/m² too high on average, most of all on nitrides, SiC and diamond, and their differences were worse than predicting none (1.04 against 0.54 J/m²). The dipole is unchecked. Where two metals' barriers were calculated to differ by 0.65 eV or more, the measured difference was typically a third of that, so a ranking of metals is the calculation's, and may not hold in real contacts. The 25 electron barriers that were calculated at 0.6 eV or less, with 1.5 eV or more for holes, were 0.5 eV too low on average. About a fifth of the library was added after this comparison: most of its magnets, ordered alloys and semimetals, every crystal of over 24 atoms, and those with Pr, Nd or a noble gas. Eleven electron barriers with those metals, seven of them Cr's, were then 0.77 eV off, or 0.43 without Cr on BN, which was 2.2 eV too low. Three more were stopped unfinished.", "properties": {"electron barrier": {"bar": "missed, with an error in a change of substrate of 0.63 eV, against a bar of 0.40 and 1.31 for predicting no change", "least_change_taken_as_resolved": "0.65 eV"}, "hole barrier": {"bar": "missed, with an error in a change of substrate of 0.80 eV, against a bar of 0.40 and 1.71 for predicting no change", "least_change_taken_as_resolved": "0.8 eV"}}, "failed": {"a barrier's change between two metals on one substrate": "an error of 0.44 eV, against a bar of 0.40 and 0.38 for predicting no change", "work of separation": "an error in a change of 1.04 J/m², against a bar of 0.45 and 0.54 for predicting no change"}}, "known_limit": "Against measurements of liquid metals on crystals with a gap, this method's works of separation did worse than predicting no change. They are those of ideal, clean faces, and can be many times the measured ones, above all on diamond, SiC and nitrides. Our DFT code often warns that a k-mesh, which is shifted off Γ, lacks the crystal's symmetry. For 107 bulk crystals with that warning, the HSE06 gaps were within 0.1 eV of VASP's. Its effect on the slabs is untested.", "warnings": ["HSE06 can miss a magnet's gap by over 1 eV. It makes those of iron(III)'s and chromium(III)'s oxides too wide, and those of manganese(II)'s compounds too narrow.", "Nothing tests how far the two crystals would react in time, or whether this interface could be grown. Other faces, endings or oxygen contents can give very different values."], "caution": "Some of these results are doubtful; see the notes after them.", "substrate": {"formula": "SrMnO3", "space_group": "Pm-3m", "lattice_lengths_A": [3.789, 3.789, 3.789], "face": "(111)", "cells_in_the_ending": 2, "outer_planes_before_relaxing": "O₂, Mn₂ at 1.1 Å, Sr₂O₆ at 2.2 Å", "on_the_relaxed_bare_face": "each element's outermost atom lies at a depth of 0.0 Å for O, 0.2 Å for Sr and 1.5 Å for Mn", "space_group_note": "The group is that without the spins. The cell was relaxed in a magnetic order of lower symmetry.", "hse06_gap_eV": 1.95, "r2scan_rvv10_gap_without_spin_orbit_coupling_eV": 0.97, "spin_orbit_coupling_included": false, "bare_ionisation_energy_eV": 5.61, "bare_electron_affinity_eV": 3.66}, "film": {"formula": "NbAu2", "space_group": "P6/mmm", "lattice_lengths_A": [4.65, 4.65, 2.733], "face": "(10-10)", "cells_in_the_ending": 1, "outer_planes_before_relaxing": "Nb, Au at 1.3 Å, Au at 2.7 Å", "on_the_relaxed_bare_face": "each element's outermost atom lies at a depth of 0.0 Å for Nb and 0.9 Å for Au", "note": "The lattice lengths are the unstrained crystal's, and the bare levels the strained film's.", "bare_work_function_eV": 4.15}, "fit": "4 cells of NbAu₂(10-10) on 2 of SrMnO₃(111), with [1-213] along [01-1], in 49.7 Å² and 146 atoms; the film is strained by −0.2% and −2.0% in the plane and +1.0% along its normal", "values": {"electron_barrier_eV": 0.28, "hole_barrier_eV": 1.67, "work_of_separation_J_per_m2": 3.58, "shortest_distance_across_A": 1.95, "interface_dipole_eV": 0.21}, "standard_errors": {"electron_barrier_eV": 0.2, "hole_barrier_eV": 0.2, "interface_dipole_eV": 0.2}, "definitions": {"electron_barrier_eV": "The substrate's conduction edge less the Fermi level.", "hole_barrier_eV": "The Fermi level less the substrate's valence edge.", "work_of_separation_J_per_m2": "The energy to part the interface into two relaxed slabs, with the film still strained.", "shortest_distance_across_A": "The shortest distance between an atom of the substrate and one of the film.", "interface_dipole_eV": "How far joining raises the film's levels against the substrate's, from where a common vacuum level puts them.", "standard_errors": "Rough allowances for tied endings, a field in a slab, charge in r²SCAN's bands or a semimetal's gap on the k-mesh. They aren't statistical, and leave out the method's own error."}, "search": ["the learned potential PET-MAD, with D3's dispersion, relaxed 96 placings of 6 pairs of endings, and has a work of separation of 3.69 J/m² for this one", "SrMnO₃(111) is made neutral by a partly filled outer plane, and ends, before relaxing and in 2 cells of its face, in O₂, Mn₂ at 1.1 Å, Sr₂O₆ at 2.2 Å", "NbAu₂ ends, before relaxing and in one cell of its face, in Nb, Au at 1.3 Å, Au at 2.7 Å", "the potential has no spin, and was given Ge in place of Mn"], "other_endings": ["in the same DFT with SrMnO₃ ending in Sr₂O₄, Mn₂ at 1.1 Å, Sr₂O₆ at 2.2 Å, which ranks 0.31 J/m² behind: electron barrier 0.10 eV, hole barrier 1.85 eV, dipole +0.38 eV and work of separation 3.56 J/m², with a bare ionisation energy of 5.61 eV for SrMnO₃ and Nb–O nearest across (its joined cell's furthest atom, of O, moved 0.44 Å; less sure, for charge in r²SCAN's own bands, states deep in a bare slab's gap, a rearranged bare slab and an unsettled relaxation)", "in the same DFT with NbAu₂ ending in Au, Nb at 1.3 Å, Au at 2.7 Å, which ranks 0.70 J/m² behind: electron barrier 0.38 eV, hole barrier 1.58 eV, dipole +1.42 eV and work of separation 2.65 J/m², with a bare work function of 5.45 eV for NbAu₂ and Nb–O nearest across (its joined cell's furthest atom, of O, moved 2.30 Å; less sure, for states deep in a bare slab's gap, a rearranged joined cell, a rearranged bare slab and the start of a reaction or of mixing)"], "bonding": "shortest distance across 1.95 Å (Nb–O, the film's atom first); contacts within 1.17 times their covalent radii and 0.7 Å of both atoms' shortest: Nb–O 8.0 per nm² at 1.95–2.12 Å", "magnetism": ["bulk SrMnO₃ is antiferromagnetic, with 2.7 µB on Mn, which came lowest from 4 collinear starts in VASP's r²SCAN before it was relaxed, by 11 meV for each magnetic atom; longer and non-collinear orders weren't tried, and the real crystal's may differ", "in our DFT code's spheres, which differ from VASP's, its magnetic atoms nearest the interface have 2.6 to 3.1 µB on Mn, against 1.4 to 2.0 µB on Mn at the bare face; inside the slab they have 2.4 µB on Mn", "SrMnO₃'s cells are counted as magnetic ones, and its slab's moments needn't cancel", "SrMnO₃'s edges leave out spin–orbit coupling", "with spins started as in the bulk, the joined cell has −6.9 µB, and its parts −4.0"], "moments_of_the_structures_atoms_bohr_magnetons": [-0.0, -0.05, -0.05, -0.0, -0.06, -0.01, -2.07, -2.3, 0.11, -0.05, -0.07, -0.0, -0.06, 0.06, 0.06, -0.0, 2.18, 2.26, -0.0, 0.05, -0.0, 0.01, 0.0, -0.01, 0.02, 0.01, -2.41, -2.41, 0.0, -0.0, 0.0, 0.0, -0.01, -0.0, 0.0, -0.0, 2.38, 2.37, -0.0, 0.0, 0.0, 0.0, -0.0, 0.0, 0.0, 0.0, -2.39, -2.39, -0.0, 0.0, 0.0, 0.0, 0.0, 0.0, 0.0, -0.0, 2.38, 2.38, 0.0, 0.0, 0.0, 0.0, 0.0, 0.0, 0.0, 0.0, -2.39, -2.39, 0.0, 0.0, 0.0, -0.0, 0.0, 0.0, 0.0, 0.0, 2.37, 2.37, 0.0, 0.01, -0.01, -0.0, 0.0, 0.0, -0.0, -0.0, -2.44, -2.44, -0.0, -0.0, 0.0, 0.0, -0.0, -0.01, 0.01, -0.0, 2.15, 2.17, -0.0, -0.03, 0.0, -0.01, 0.0, -0.01, -0.02, -0.04, -2.56, -3.07, 0.0, 0.01, 0.0, 0.0, 0.01, 0.0, 0.0, 0.01, 0.0, 0.0, 0.05, 0.0, 0.0, 0.0, 0.0, 0.0, 0.0, 0.01, 0.0, 0.1, 0.0, 0.0, 0.01, 0.0, 0.0, 0.01, 0.01, 0.0, 0.04, 0.0, 0.0, 0.0, 0.0, 0.0, 0.0, 0.01, 0.0, 0.1], "structure": {"cell_A": [[2.679, 4.64, 0.0], [-8.037, 4.64, 0.0], [0.0, 0.0, 50.4]], "symbols": "Sr O O Sr O O Mn Mn O O O Sr O O O Sr Mn Mn Sr O O O Sr O O O Mn Mn O O O Sr O O O Sr Mn Mn Sr O O O Sr O O O Mn Mn O O O Sr O O O Sr Mn Mn Sr O O O Sr O O O Mn Mn O O O Sr O O O Sr Mn Mn Sr O O O Sr O O O Mn Mn O O O Sr O O O Sr Mn Mn Sr O O O Sr O O O Mn Mn O O Au Au Nb Au Au Nb Au Au Nb Au Au Nb Au Au Nb Au Au Nb Au Au Nb Au Au Nb Au Au Nb Au Au Nb Au Au Nb Au Au Nb", "substrate_atoms": 110, "positions_from_the_learned_potential_A": [[-0.2, 0.28, 7.24], [0.03, 4.68, 7.39], [-1.34, 2.37, 7.39], [-2.44, 4.54, 7.2], [-4.18, 2.43, 7.39], [-5.83, 6.07, 6.96], [-5.38, 6.21, 8.58], [-2.77, 1.64, 8.14], [-1.24, 0.77, 9.59], [-5.22, 7.86, 9.19], [-6.65, 5.49, 9.58], [-0.08, 3.2, 9.41], [-3.94, 5.4, 9.2], [-2.68, 3.12, 9.58], [-1.34, 5.43, 9.58], [-5.25, 3.05, 9.51], [-0.02, 0.05, 10.65], [-2.62, 4.62, 10.6], [-5.37, 6.19, 11.8], [-4.05, 8.48, 11.67], [0.01, 1.52, 11.8], [1.35, 3.79, 11.67], [-2.65, 1.54, 11.64], [-1.34, 3.87, 11.76], [-2.74, 6.2, 11.68], [-4.07, 3.92, 11.67], [-5.36, 3.09, 12.81], [-0.0, 3.09, 12.81], [1.34, 2.32, 13.91], [-5.36, 4.64, 13.91], [-4.02, 6.96, 13.91], [-8.04, 4.64, 13.91], [-4.02, 2.32, 13.91], [-0.0, 4.64, 13.91], [-1.34, 2.32, 13.91], [-2.68, 4.64, 13.91], [-5.36, 6.19, 15.0], [-2.68, 1.55, 15.0], [-5.36, 3.09, 16.09], [-4.02, 5.41, 16.09], [-5.36, 7.73, 16.09], [-6.7, 5.41, 16.09], [-0.0, 3.09, 16.09], [1.34, 5.41, 16.09], [-2.68, 3.09, 16.09], [-1.34, 5.41, 16.09], [-2.68, 4.64, 17.19], [0.0, 0.0, 17.19], [-6.7, 3.87, 18.28], [-2.68, 6.19, 18.28], [-4.02, 3.87, 18.28], [-5.36, 6.19, 18.28], [-1.34, 3.87, 18.28], [0.0, 1.55, 18.28], [1.34, 3.87, 18.28], [-2.68, 1.55, 18.28], [-5.36, 3.09, 19.37], [-0.0, 3.09, 19.37], [-2.68, 4.64, 20.47], [-4.02, 2.32, 20.47], [-5.36, 4.64, 20.47], [-4.02, 6.96, 20.47], [0.0, 0.0, 20.47], [1.34, 2.32, 20.47], [-0.0, 4.64, 20.47], [-1.34, 2.32, 20.47], [-2.68, 1.55, 21.56], [-5.36, 6.19, 21.56], [-4.02, 5.41, 22.66], [-2.68, 3.09, 22.66], [-1.34, 5.41, 22.66], [-5.36, 3.09, 22.66], [-1.34, 0.77, 22.66], [-5.36, 7.73, 22.66], [-6.7, 5.41, 22.66], [-0.0, 3.09, 22.66], [-2.68, 4.64, 23.75], [0.0, 0.0, 23.75], [-2.68, 1.55, 24.84], [-1.34, 3.87, 24.84], [-2.68, 6.19, 24.84], [-4.02, 3.87, 24.84], [-5.36, 6.19, 24.84], [-6.7, 3.87, 24.84], [0.0, 1.55, 24.84], [1.34, 3.87, 24.84], [0.01, 3.09, 25.92], [-5.35, 3.09, 25.92], [-1.33, 6.95, 27.03], [0.02, 4.64, 27.06], [-1.33, 2.32, 27.07], [-2.68, 4.64, 26.99], [-6.69, 6.95, 27.03], [-5.34, 4.64, 27.06], [-4.01, 6.96, 27.07], [-0.0, 0.0, 26.99], [-2.68, 1.55, 28.18], [-5.36, 6.19, 28.18], [0.0, 3.1, 29.12], [1.32, 5.42, 29.29], [-2.73, 3.12, 29.21], [-1.37, 5.42, 29.21], [-5.36, 3.1, 29.12], [-4.04, 5.42, 29.29], [-5.41, 7.76, 29.22], [-6.72, 5.41, 29.21], [-8.03, 4.64, 30.23], [-2.68, 4.65, 30.23], [-3.45, 7.64, 31.41], [-0.77, 3.0, 31.41], [-1.07, 3.01, 43.44], [0.94, 4.17, 42.06], [-0.39, 1.85, 40.77], [0.94, 4.17, 39.37], [0.27, 0.69, 38.06], [1.61, 3.0, 36.69], [-1.09, 2.98, 35.37], [0.95, 4.2, 33.86], [-0.44, 1.9, 32.9], [-2.41, 5.33, 43.44], [-3.08, 1.85, 42.06], [-1.73, 4.17, 40.77], [-3.08, 1.85, 39.37], [-1.07, 3.01, 38.06], [0.28, 5.32, 36.7], [-2.37, 5.32, 35.4], [-3.13, 1.85, 33.72], [-1.79, 4.16, 32.78], [-3.75, 7.65, 43.44], [-4.42, 4.17, 42.06], [-3.07, 6.49, 40.77], [-4.42, 4.17, 39.37], [-2.41, 5.33, 38.06], [-3.75, 3.0, 36.7], [-3.77, 7.62, 35.37], [-4.41, 4.2, 33.86], [-3.12, 6.53, 32.9], [0.27, 0.69, 43.44], [-5.76, 6.49, 42.06], [-7.09, 4.17, 40.77], [-5.76, 6.49, 39.37], [-3.75, 7.65, 38.06], [-5.08, 5.32, 36.7], [0.31, 0.68, 35.4], [-5.81, 6.49, 33.73], [-7.14, 4.16, 32.78]], "relaxed_positions_A": [[-0.2, 0.28, 7.24], [0.03, 4.68, 7.39], [-1.34, 2.37, 7.39], [-2.44, 4.54, 7.2], [-4.18, 2.43, 7.39], [-5.83, 6.07, 6.96], [-5.38, 6.21, 8.58], [-2.77, 1.64, 8.14], [-1.24, 0.77, 9.59], [-5.22, 7.86, 9.19], [-6.65, 5.49, 9.58], [-0.08, 3.2, 9.41], [-3.94, 5.4, 9.2], [-2.68, 3.12, 9.58], [-1.34, 5.43, 9.58], [-5.25, 3.05, 9.51], [-0.02, 0.05, 10.65], [-2.62, 4.62, 10.6], [-5.37, 6.19, 11.8], [-4.05, 8.48, 11.67], [0.01, 1.52, 11.8], [1.35, 3.79, 11.67], [-2.65, 1.54, 11.64], [-1.34, 3.87, 11.76], [-2.74, 6.2, 11.68], [-4.07, 3.92, 11.67], [-5.36, 3.09, 12.81], [0.0, 3.09, 12.81], [1.34, 2.32, 13.91], [-5.36, 4.64, 13.91], [-4.02, 6.96, 13.91], [-8.04, 4.64, 13.91], [-4.02, 2.32, 13.91], [0.0, 4.64, 13.91], [-1.34, 2.32, 13.91], [-2.68, 4.64, 13.91], [-5.36, 6.19, 15.0], [-2.68, 1.55, 15.0], [-5.36, 3.09, 16.09], [-4.02, 5.41, 16.09], [-5.36, 7.73, 16.09], [-6.7, 5.41, 16.09], [0.0, 3.09, 16.09], [1.34, 5.41, 16.09], [-2.68, 3.09, 16.09], [-1.34, 5.41, 16.09], [-2.68, 4.64, 17.19], [0.0, 0.0, 17.19], [-6.7, 3.87, 18.28], [-2.68, 6.19, 18.28], [-4.02, 3.87, 18.28], [-5.36, 6.19, 18.28], [-1.34, 3.87, 18.28], [0.0, 1.55, 18.28], [1.34, 3.87, 18.28], [-2.68, 1.55, 18.28], [-5.36, 3.09, 19.37], [0.0, 3.09, 19.37], [-2.68, 4.64, 20.47], [-4.02, 2.32, 20.47], [-5.36, 4.64, 20.47], [-4.02, 6.96, 20.47], [0.0, 0.0, 20.47], [1.34, 2.32, 20.47], [0.0, 4.64, 20.47], [-1.34, 2.32, 20.47], [-2.68, 1.55, 21.56], [-5.36, 6.19, 21.56], [-4.02, 5.41, 22.66], [-2.68, 3.09, 22.66], [-1.34, 5.41, 22.66], [-5.36, 3.09, 22.66], [-1.34, 0.77, 22.66], [-5.36, 7.73, 22.66], [-6.7, 5.41, 22.66], [0.0, 3.09, 22.66], [-2.68, 4.64, 23.75], [0.0, 0.0, 23.75], [-2.68, 1.55, 24.84], [-1.34, 3.87, 24.84], [-2.68, 6.19, 24.84], [-4.02, 3.87, 24.84], [-5.36, 6.19, 24.84], [-6.7, 3.87, 24.84], [0.0, 1.55, 24.84], [1.34, 3.87, 24.84], [0.03, 3.07, 25.95], [-5.34, 3.08, 25.94], [-1.29, 6.86, 26.97], [0.1, 4.58, 27.08], [-1.27, 2.29, 27.07], [-2.65, 4.62, 26.97], [-6.65, 6.86, 26.98], [-5.28, 4.57, 27.09], [-3.97, 6.93, 27.08], [0.03, -0.02, 26.95], [-2.66, 1.53, 28.17], [-5.32, 6.17, 28.19], [0.02, 3.08, 29.11], [1.38, 5.45, 29.48], [-2.78, 3.08, 29.1], [-1.26, 5.41, 29.2], [-5.3, 3.05, 29.11], [-4.02, 5.47, 29.38], [-5.5, 7.72, 29.12], [-6.66, 5.42, 29.24], [-7.93, 4.58, 30.15], [-2.61, 4.58, 30.19], [-3.91, 8.03, 31.27], [-1.24, 3.38, 31.29], [-1.16, 3.11, 43.44], [0.85, 4.27, 42.06], [-0.48, 1.95, 40.77], [0.85, 4.27, 39.37], [0.18, 0.79, 38.06], [1.52, 3.11, 36.67], [-1.17, 3.12, 35.36], [0.85, 4.32, 33.83], [-0.58, 2.0, 32.73], [-2.5, 5.43, 43.44], [-3.17, 1.95, 42.06], [-1.82, 4.27, 40.77], [-3.17, 1.95, 39.37], [-1.16, 3.11, 38.06], [0.18, 5.43, 36.68], [-2.51, 5.46, 35.4], [-3.22, 1.97, 33.81], [-1.86, 4.34, 32.89], [-3.84, 7.75, 43.44], [-4.51, 4.27, 42.06], [-3.16, 6.59, 40.77], [-4.51, 4.27, 39.37], [-2.5, 5.43, 38.06], [-3.84, 3.11, 36.67], [-3.86, 7.76, 35.36], [-4.51, 4.32, 33.84], [-3.25, 6.64, 32.73], [0.18, 0.79, 43.44], [-5.85, 6.59, 42.06], [-7.18, 4.27, 40.77], [-5.84, 6.59, 39.37], [-3.84, 7.75, 38.06], [-5.18, 5.43, 36.68], [0.17, 0.82, 35.39], [-5.9, 6.61, 33.8], [-7.2, 4.33, 32.86]], "largest_force_eV_per_A": 0.175}, "notes_on_the_results": {"warnings": ["Alone, the slab of SrMnO₃ has states deep in its gap, as a face that isn't fully reconstructed does. Its bare levels, the dipole and the work may therefore be far from a real surface's, and so may the line-up where the crystals hardly bond.", "The Fermi level has reached r²SCAN's own conduction band, whose carriers hold it back, so the barriers are less sure. The edges are read just behind the relaxed atoms.", "The joined cell has rearranged, moving an atom of O in SrMnO₃ by 2.8 Å, and another search could end elsewhere.", "Alone, the slab of SrMnO₃ has rearranged, moving an atom of Sr by 2.8 Å. Its bare levels are that slab's, and the work is measured against it.", "Relaxation hadn't settled in the joined cell (0.17 eV/Å)."]}, "run_times": ["structure search with the learned potential PET-MAD and D3 (146 atoms): 463 s on 16 vCPUs (Intel Xeon).", "r²SCAN+rVV10 potentials and edges of a bulk crystal in our DFT code (10 atoms): 9 s on 16 vCPUs (AMD EPYC).", "HSE06 band edges of a bulk crystal in our DFT code (10 atoms): 10 s on 16 vCPUs (AMD EPYC).", "r²SCAN+rVV10 relaxation of a slab in our DFT code, 11 runs (36 to 146 atoms): 64 to 4,151 s each on 16 vCPUs (Intel Xeon).", "r²SCAN+rVV10 single point of a slab in our DFT code, 3 runs (146 atoms): 707 to 1,148 s each on 60 vCPUs (Intel Xeon).", "r²SCAN+rVV10 single point of a slab in our DFT code, 4 runs (36 to 110 atoms): 54 to 603 s each on 16 vCPUs (Intel Xeon)."]}